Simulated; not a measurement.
{"formula": "BaZn2Bi2", "space_group": "Pnma", "property": "Bader charges", "method": {"name": "r²SCAN+rVV10, with Bader's analysis of the density", "program": "our DFT code", "known_error": "In our tests on over 100 crystals, our DFT code's and VASP's mean charges of an element differed by 0.01 e in the median, and by about 0.3 e at most, in perchlorates, where our DFT code's match a calculation with all the electrons."}, "notes": ["Sites are numbered by element in the order of the structure's list, and are given only where an element's atoms differ by 0.05 e or more.", "A Bader charge is not an oxidation state: in a salt it's usually smaller, and in an alloy it also counts how the atoms share the space.", "Our own script averages the atoms' charges, and gives any maximum of the density on a bond between two like atoms of a non-metal or metalloid to those atoms.", "Electrons between the atoms, as in an electride, count as an atom's unless the density has a maximum there.", "The values leave out spin–orbit coupling."], "caution": "The crystal's structure or ground state is in some doubt; see the notes after the results.", "structure": {"cell": {"a": 10.625, "b": 4.617, "c": 11.865}, "sites": [["Ba", "4c", 0.258, 0.25, 0.183], ["Zn", "4c", 0.0638, 0.25, 0.8806], ["Zn", "4c", 0.0869, 0.25, 0.4615], ["Bi", "4c", 0.3459, 0.25, 0.4728], ["Bi", "4c", 0.4588, 0.25, 0.8308]], "relaxed_in": "r²SCAN+rVV10", "starting_structure": "a guess, made by putting other elements into another crystal's structure, and relaxing or resizing it with learned potentials"}, "values": {"mean_charges_e": {"Ba": 1.31, "Zn": 0.17, "Bi": -0.82}, "charges_of_unlike_sites_e": {"Bi1": -0.79, "Bi2": -0.85}, "mean_basin_volumes_Å3": {"Ba": 29.4, "Zn": 19.4, "Bi": 38.6}}, "ground_state": {"method": "r²SCAN+rVV10", "program": "our DFT code", "energy_above_hull_meV_per_atom": 17, "magnetic_order": "none"}, "notes_on_the_results": {"notes": ["The remaining notes are on the crystal's structure and ground state.", "Learned potentials relaxed some other structures of this formula and put them higher, and DFT didn't calculate them, so one may still be lower.", "The ground state's bands, in r²SCAN+rVV10, touch or overlap only slightly, and that functional can close a real gap.", "Spin–orbit coupling takes the ground state's density of states at the Fermi level from 0.02 to 0.05 per eV per atom."]}, "run_times": {"this_property": ["Our DFT code, r²SCAN+rVV10 single point with Bader charges (20 atoms, 168 k-points): 47 s on 16 vCPUs (Intel Xeon)."]}}